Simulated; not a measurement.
{"material": "R3m MoS₂(0001) on R-3m KHoS₂(0001)", "family": "junctions of semiconductors and insulators", "design": {"substrate": "KHoS2", "film": "MoS2 R3m", "fit": 1}, "method": "One abrupt interface between two stoichiometric slabs in vacuum, at 0 K, with the film strained to the substrate. Indices are on the axes of each space group's standard setting. Each crystal was relaxed beforehand in r²SCAN+rVV10 in VASP. The learned potential PET-MAD ranked its faces and endings, and with D3 chose the arrangement, and but for magnetic metals and some other magnets set the film's thinning and inner displacements and each slab's far face, which DFT holds as they are. r²SCAN+rVV10 in our DFT code (PAW, 480 eV, dipole correction) relaxed up to 6 Å on each side of the interface, and the same atoms of each slab alone, for up to three pairs of endings. The values are those of the pair with the highest work of separation less the cost of its two cuts, which is the potential's less what the bare slabs gain in DFT. Band edges are those of the unstrained bulk crystals in HSE06, plus any spin–orbit shift from r²SCAN in VASP, lined up by the atoms' potentials in each slab's middle, and followed to the interface along any field there.", "check_against_measurements": {"summary": "The valence offsets were compared with published measurements on 103 pairs, whatever face was measured, and the conduction offsets on 40, many of them derived from measured gaps. They were 0.91 and 0.93 eV off (root mean square). Half of the valence offsets were within 0.38 eV, but 19 missed by over 1 eV, and the worst by 3.9 eV. Sorted afterwards, those with a face that is said to be made neutral by a partly filled plane, or with a warning of a field, did no better than predicting no change, and those with a gap of over 6 eV were about 1.2 eV off. The work and the dipole are unchecked. About a fifth of the library was added after this comparison: most of its magnets, ordered alloys and semimetals, every crystal of over 24 atoms, and those with Pr, Nd or a noble gas.", "properties": {"valence offset": {"bar": "missed, with a mean error in a change of 0.92 eV, against a bar of 0.35 and 1.76 for predicting no change", "least_change_taken_as_resolved": "0.95 eV"}, "conduction offset": {"bar": "missed, with a mean error in a change of 0.70 eV, against a bar of 0.35 and 1.42 for predicting no change", "least_change_taken_as_resolved": "0.95 eV"}}}, "known_limit": "Where our DFT code holds a lanthanide's 4f shell in the core, it uses pslibrary's PAW files with an added f projector. That projector was set by agreement with VASP, so a repeat in VASP isn't wholly independent. Our DFT code often warns that a k-mesh, which is shifted off Γ, lacks the crystal's symmetry. For 107 bulk crystals with that warning, the HSE06 gaps were within 0.1 eV of VASP's. Its effect on the slabs is untested.", "warnings": ["The 4f electrons of Ho are held in the core, as for a trivalent atom, by pslibrary's PAW files with an added f projector that was set by agreement with VASP.", "Nothing tests how far the two crystals would react in time, or whether this interface could be grown. Other faces, endings or oxygen contents can give very different values."], "caution": "Some of these results are doubtful; see the notes after them.", "substrate": {"formula": "KHoS2", "space_group": "R-3m", "lattice_lengths_A": [4.0, 4.0, 21.816], "face": "(0001)", "cells_in_the_ending": 2, "outer_planes_before_relaxing": "K, S₂ at 2.2 Å", "on_the_relaxed_bare_face": "each element's outermost atom lies at a depth of 0.0 Å for K, 1.8 Å for S and 3.3 Å for Ho", "hse06_gap_eV": 3.18, "r2scan_rvv10_gap_without_spin_orbit_coupling_eV": 2.65, "spin_orbit_coupling_included": true, "bare_ionisation_energy_eV": 2.31, "bare_electron_affinity_eV": -0.87}, "film": {"formula": "MoS2", "space_group": "R3m", "lattice_lengths_A": [3.178, 3.178, 18.608], "face": "(0001)", "cells_in_the_ending": 1, "outer_planes_before_relaxing": "S, Mo at 1.6 Å", "on_the_relaxed_bare_face": "each element's outermost atom lies at a depth of 0.0 Å for S and 1.6 Å for Mo", "note": "The lattice lengths are the unstrained crystal's, and the bare levels the strained film's.", "hse06_gap_eV": 1.41, "r2scan_rvv10_gap_without_spin_orbit_coupling_eV": 1.02, "spin_orbit_coupling_included": true, "bare_ionisation_energy_eV": 5.51, "bare_electron_affinity_eV": 4.1}, "fit": "7 cells of MoS₂(0001) on 4 of KHoS₂(0001), with [5-4-10] along [1-210], in 55.4 Å² and 132 atoms; the film is strained by −4.9% and −4.9% in the plane and +2.7% along its normal", "values": {"valence_offset_eV": -0.55, "conduction_offset_eV": -2.32, "work_of_separation_J_per_m2": 0.31, "shortest_distance_across_A": 3.23, "interface_dipole_eV": 2.65, "alignment": "staggered (type II), with the lower conduction edge in MoS₂ and the higher valence edge in KHoS₂"}, "standard_errors": {}, "definitions": {"valence_offset_eV": "The film's valence edge less the substrate's.", "conduction_offset_eV": "The film's conduction edge less the substrate's.", "work_of_separation_J_per_m2": "The energy to part the interface into two relaxed slabs, with the film still strained.", "shortest_distance_across_A": "The shortest distance between an atom of the substrate and one of the film.", "interface_dipole_eV": "How far joining raises the film's levels against the substrate's, from where a common vacuum level puts them."}, "search": ["the learned potential PET-MAD, with D3's dispersion, relaxed 32 placings, and has a work of separation of 0.52 J/m² for this one", "KHoS₂(0001) is made neutral by a partly filled outer plane, and ends, before relaxing and in 2 cells of its face, in K, S₂ at 2.2 Å", "MoS₂ ends, before relaxing and in one cell of its face, in S, Mo at 1.6 Å", "the potential has no spin, and was given Y in place of Ho"], "other_endings": [], "bonding": "shortest distance across 3.23 Å (S–K, the film's atom first); contacts within 1.17 times their covalent radii and 0.7 Å of both atoms' shortest: S–K 7.2 per nm² at 3.23–3.31 Å", "structure": {"cell_A": [[-7.999, 0.0, 0.0], [4.0, -6.927, 0.0], [0.0, 0.0, 60.48]], "symbols": "K S S Ho Ho S S K K S S Ho Ho S S K K S S Ho Ho S S K K S S Ho Ho S S K K S S Ho Ho S S K K S S Ho Ho S S K S Mo S S Mo S S Mo S S Mo S S Mo S S Mo S S Mo S S Mo S S Mo S S Mo S S Mo S S Mo S S Mo S S Mo S S Mo S S Mo S S Mo S S Mo S S Mo S S Mo S S Mo S S Mo S S Mo S S Mo S S Mo S S Mo S S Mo S S Mo S", "substrate_atoms": 48, "positions_from_the_learned_potential_A": [[-2.02, -3.48, 7.13], [-4.0, -4.62, 9.01], [-0.01, -4.62, 8.98], [0.01, -2.3, 10.47], [-2.02, -5.78, 10.51], [-1.99, -3.45, 11.99], [1.98, -3.47, 11.99], [-0.0, -4.62, 14.12], [-4.0, -4.62, 14.12], [-2.0, -5.77, 16.28], [-0.0, -2.31, 16.28], [-4.0, -6.93, 17.76], [-2.0, -3.46, 17.76], [-0.0, -4.62, 19.23], [-4.0, -4.62, 19.23], [-0.0, -2.31, 21.39], [-2.0, -5.77, 21.39], [-2.01, -3.48, 23.46], [-5.98, -3.46, 23.47], [-4.01, -4.63, 25.04], [0.02, -4.61, 24.99], [-0.01, -2.31, 26.44], [-1.99, -5.77, 26.48], [-1.99, -3.45, 28.42], [-4.02, -0.02, 7.13], [-6.0, -1.15, 9.01], [-2.01, -1.16, 8.98], [2.01, -5.77, 10.47], [-4.02, -2.32, 10.51], [0.01, -6.92, 11.99], [-0.02, -0.01, 11.99], [-2.0, -1.15, 14.12], [-6.0, -1.15, 14.12], [-4.0, -2.31, 16.28], [2.0, -5.77, 16.28], [-6.0, -3.46, 17.76], [-0.0, -6.93, 17.76], [-2.0, -1.15, 19.23], [-6.0, -1.15, 19.23], [2.0, -5.77, 21.39], [-4.0, -2.31, 21.39], [-4.02, -0.01, 23.46], [-3.98, -6.92, 23.46], [-6.02, -1.17, 25.04], [-1.98, -1.15, 24.98], [2.0, -5.78, 26.43], [-3.99, -2.3, 26.46], [0.05, -6.92, 28.41], [-3.07, -2.33, 53.35], [-1.93, -1.01, 51.75], [-3.07, -2.33, 50.14], [-4.77, -2.0, 47.09], [-3.63, -0.68, 45.49], [-4.78, -2.0, 43.89], [-3.63, -0.68, 40.72], [-3.06, -2.33, 39.12], [-3.63, -0.68, 37.51], [-3.06, -2.32, 34.46], [-1.91, -1.0, 32.86], [-3.07, -2.31, 31.26], [-0.78, -4.31, 53.35], [0.36, -2.99, 51.75], [-0.78, -4.31, 50.14], [-2.49, -3.98, 47.09], [-1.35, -2.66, 45.49], [-2.49, -3.98, 43.89], [-1.35, -2.66, 40.72], [-0.78, -4.31, 39.12], [-1.35, -2.66, 37.51], [-0.77, -4.3, 34.46], [0.37, -2.98, 32.86], [-0.76, -4.31, 31.27], [-0.21, -1.34, 53.35], [-7.07, -0.02, 51.75], [-0.21, -1.34, 50.14], [-1.92, -1.01, 47.09], [3.22, -6.62, 45.49], [-1.92, -1.01, 43.89], [3.22, -6.62, 40.72], [-0.2, -1.34, 39.12], [3.22, -6.62, 37.51], [-0.21, -1.33, 34.46], [-7.07, -0.01, 32.85], [-0.2, -1.34, 31.24], [1.5, -6.29, 53.35], [2.64, -4.97, 51.75], [1.5, -6.29, 50.14], [-0.2, -5.96, 47.09], [0.94, -4.64, 45.49], [-0.21, -5.96, 43.89], [0.94, -4.64, 40.72], [1.51, -6.29, 39.12], [0.94, -4.64, 37.51], [1.51, -6.28, 34.46], [2.66, -4.96, 32.85], [1.52, -6.28, 31.26], [-5.92, -3.32, 53.35], [-4.78, -2.0, 51.75], [-5.93, -3.32, 50.14], [0.37, -2.99, 47.09], [-6.49, -1.67, 45.49], [0.37, -2.99, 43.89], [-6.49, -1.67, 40.72], [-5.92, -3.32, 39.12], [-6.49, -1.67, 37.51], [-5.92, -3.31, 34.47], [-4.78, -2.0, 32.86], [-5.91, -3.31, 31.25], [-5.35, -0.35, 53.35], [-0.21, -5.96, 51.75], [-5.35, -0.35, 50.14], [-7.06, -0.02, 47.09], [-1.92, -5.63, 45.49], [-7.06, -0.02, 43.89], [-1.92, -5.63, 40.72], [-5.35, -0.35, 39.12], [-1.92, -5.63, 37.51], [-5.35, -0.34, 34.46], [-0.2, -5.96, 32.86], [-5.36, -0.34, 31.26], [-3.64, -5.3, 53.35], [-2.5, -3.98, 51.75], [-3.64, -5.3, 50.14], [2.65, -4.97, 47.09], [-4.2, -3.65, 45.49], [2.65, -4.97, 43.89], [-4.2, -3.65, 40.72], [-3.63, -5.3, 39.12], [-4.2, -3.65, 37.51], [-3.63, -5.29, 34.46], [-2.49, -3.98, 32.86], [-3.63, -5.29, 31.24]], "relaxed_positions_A": [[-2.02, -3.48, 7.13], [-4.0, -4.62, 9.01], [-0.01, -4.62, 8.98], [0.01, -2.3, 10.47], [-2.02, -5.78, 10.51], [-1.99, -3.45, 11.99], [1.98, -3.47, 11.99], [0.0, -4.62, 14.12], [-4.0, -4.62, 14.12], [-2.0, -5.77, 16.28], [0.0, -2.31, 16.28], [-4.0, -6.93, 17.76], [-2.0, -3.46, 17.76], [0.0, -4.62, 19.23], [-4.0, -4.62, 19.23], [0.0, -2.31, 21.39], [-2.0, -5.77, 21.39], [-2.01, -3.47, 23.53], [-5.99, -3.46, 23.53], [-4.02, -4.63, 25.04], [0.02, -4.61, 25.0], [-0.01, -2.32, 26.46], [-2.0, -5.77, 26.48], [-2.01, -3.47, 28.39], [-4.02, -0.02, 7.13], [-6.0, -1.15, 9.01], [-2.01, -1.16, 8.98], [2.01, -5.77, 10.47], [-4.02, -2.32, 10.51], [0.01, -6.92, 11.99], [-0.02, -0.01, 11.99], [-2.0, -1.15, 14.12], [-6.0, -1.15, 14.12], [-4.0, -2.31, 16.28], [2.0, -5.77, 16.28], [-6.0, -3.46, 17.76], [0.0, -6.93, 17.76], [-2.0, -1.15, 19.23], [-6.0, -1.15, 19.23], [2.0, -5.77, 21.39], [-4.0, -2.31, 21.39], [-4.01, -0.01, 23.53], [-3.99, -6.92, 23.53], [-6.02, -1.17, 25.04], [-1.98, -1.15, 25.0], [2.0, -5.77, 26.46], [-4.0, -2.3, 26.48], [0.03, -6.91, 28.39], [-3.07, -2.31, 53.47], [-1.93, -1.0, 51.87], [-3.07, -2.31, 50.27], [-4.77, -1.98, 47.21], [-3.63, -0.67, 45.61], [-4.78, -1.99, 44.01], [-3.63, -0.67, 40.84], [-3.06, -2.32, 39.24], [-3.63, -0.67, 37.64], [-3.06, -2.32, 34.49], [-1.92, -1.0, 32.88], [-3.07, -2.31, 31.27], [-0.78, -4.29, 53.47], [0.36, -2.98, 51.87], [-0.78, -4.29, 50.27], [-2.49, -3.96, 47.21], [-1.35, -2.65, 45.61], [-2.49, -3.97, 44.01], [-1.35, -2.64, 40.84], [-0.78, -4.3, 39.24], [-1.35, -2.65, 37.64], [-0.78, -4.3, 34.49], [0.37, -2.98, 32.88], [-0.77, -4.31, 31.27], [-0.21, -1.32, 53.47], [-7.07, -0.01, 51.87], [-0.21, -1.32, 50.27], [-1.92, -1.0, 47.21], [3.22, -6.6, 45.61], [-1.92, -1.0, 44.01], [3.22, -6.6, 40.84], [-0.2, -1.33, 39.24], [3.22, -6.6, 37.64], [-0.21, -1.33, 34.49], [-7.07, -0.01, 32.87], [-0.21, -1.33, 31.26], [1.5, -6.27, 53.47], [2.64, -4.96, 51.87], [1.5, -6.27, 50.27], [-0.2, -5.94, 47.21], [0.94, -4.63, 45.61], [-0.21, -5.95, 44.01], [0.94, -4.62, 40.84], [1.51, -6.27, 39.24], [0.94, -4.63, 37.64], [1.51, -6.28, 34.49], [2.65, -4.96, 32.87], [1.51, -6.28, 31.27], [-5.92, -3.3, 53.47], [-4.78, -1.99, 51.87], [-5.93, -3.3, 50.27], [0.37, -2.97, 47.21], [-6.49, -1.66, 45.61], [0.37, -2.98, 44.01], [-6.49, -1.66, 40.84], [-5.92, -3.31, 39.24], [-6.49, -1.66, 37.64], [-5.92, -3.31, 34.49], [-4.78, -1.99, 32.88], [-5.92, -3.31, 31.26], [-5.35, -0.33, 53.47], [-0.21, -5.94, 51.87], [-5.35, -0.34, 50.27], [-7.06, -0.01, 47.21], [-1.92, -5.62, 45.61], [-7.06, -0.01, 44.01], [-1.92, -5.61, 40.84], [-5.35, -0.34, 39.24], [-1.92, -5.62, 37.64], [-5.35, -0.34, 34.49], [-0.2, -5.95, 32.88], [-5.36, -0.34, 31.28], [-3.64, -5.28, 53.47], [-2.5, -3.97, 51.87], [-3.64, -5.28, 50.27], [2.65, -4.95, 47.21], [-4.2, -3.64, 45.61], [2.65, -4.96, 44.01], [-4.2, -3.63, 40.84], [-3.63, -5.29, 39.24], [-4.2, -3.64, 37.64], [-3.63, -5.29, 34.49], [-2.49, -3.97, 32.87], [-3.64, -5.29, 31.26]], "largest_force_eV_per_A": 0.018}, "notes_on_the_results": {"warnings": ["KHoS₂'s bare levels, and so the dipole, are those of its partly filled plane, and may be far from a real surface's. So may the line-up, where the crystals hardly bond.", "In the slab of MoS₂, the elements' potentials have shifted from the bulk's by amounts that differ by 0.31 eV, and their mean places its edges.", "The joined cell has next to no gap in r²SCAN, so the offsets depend on how the states there are filled."]}, "run_times": ["structure search with the learned potential PET-MAD and D3 (132 atoms): 154 s on 16 vCPUs (AMD EPYC).", "r²SCAN+rVV10 potentials and edges of a bulk crystal in our DFT code, 2 runs (3 to 4 atoms): 6 to 9 s each on 16 vCPUs (AMD EPYC).", "HSE06 band edges of a bulk crystal in our DFT code (4 atoms): 18 s on 16 vCPUs (AMD EPYC).", "HSE06 band edges of a bulk crystal in our DFT code (3 atoms): 17 s on 16 vCPUs (AMD EPYC).", "r²SCAN+rVV10 relaxation of a slab in our DFT code, 3 runs (48 to 132 atoms): 39 to 344 s each on 16 vCPUs (Intel Xeon).", "r²SCAN+rVV10 single point of a slab in our DFT code, 3 runs (48 to 132 atoms): 55 to 596 s each on 16 vCPUs (Intel Xeon)."]}